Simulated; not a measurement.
{"formula": "Fr2HgF4", "space_group": "I4/mmm", "property": "relaxed structure and formation energy", "method": {"name": "r²SCAN", "program": "dft", "known_error": "On oxides and halides in our tests, it missed measured formation enthalpies by 0.07 eV per atom and volumes by 1% on average."}, "notes": ["A learned potential took the relaxation's first steps, and DFT finished it. No distortion of lower symmetry was looked for, except any that an order of spins or orbitals brings, so the crystal may be unstable against one.", "The values with spin–orbit coupling rest on a further run, with no atom moved. All the others leave it out.", "The hull is built from a list of measured and predicted phases of these elements, in the same method. Most of those were relaxed by a learned potential and then loosely by DFT, which in a few left the potential's cell as it was.", "A label such as F1 counts that element's sites, in the structure's order.", "The formation energy is relative to bcc Fr (a calculated form, as the solid has never been made), solid Hg and F₂ molecules.", "Our list of phases has no other structure of this formula, so none was compared.", "Nearly all the compounds of Fr from which the hull is built are copies of like elements' compounds, so a missing competing phase is likelier than usual.", "Francium has no stable isotope, so this crystal is radioactive.", "The gap of a halide in r²SCAN is typically 25 to 35% too narrow, by our tests.", "With spin–orbit coupling a gap in r²SCAN is usually too narrow, so it needn't be nearer the real one than the gap without."], "structure": {"cell": {"a": 4.682, "c": 14.849}, "sites": [["Fr", "4e", 0, 0, 0.3559], ["Hg", "2a", 0, 0, 0], ["F", "4c", 0, 0.5, 0], ["F", "4e", 0, 0, 0.1505]], "relaxed_in": "r²SCAN", "before_relaxation": {"source": "a guess, made by putting other elements into another crystal's structure, with its cell estimated from like compounds, by learned potentials and a fit to DFT's volumes", "space_group": "I4/mmm", "cell": {"a": 4.747, "c": 14.735}, "sites": [["Fr", "4e", 0, 0, 0.357], ["Hg", "2a", 0, 0, 0], ["F", "4c", 0, 0.5, 0], ["F", "4e", 0, 0, 0.1551]]}}, "values": {"formation_energy_eV_per_atom": -2.364, "energy_above_hull_meV_per_atom": 0, "band_gap_eV": 2.52, "gap_is_direct": false, "least_direct_gap_eV": 3.88, "density_g_per_cm3": 7.37, "volume_Å3_per_atom": 23.25, "magnetic_order": "none", "formation_energy_with_spin_orbit_eV_per_atom": -2.358, "band_gap_with_spin_orbit_eV": 2.41, "least_direct_gap_with_spin_orbit_eV": 3.74, "dimensions_of_bonding": 3, "is_polar": false, "nearest_neighbours_Å": {"Hg–F": 2.23, "Fr–F": 3.05}, "neighbours": {"Fr": "9 F (1 at 3.05, 4 at 3.17 and 4 at 3.31 Å)", "Hg": "6 F (2 at 2.23 and 4 at 2.34 Å) [HgF₆ octahedron]", "F1": "2 Hg at 2.34 Å (180° apart) and 4 Fr at 3.17 Å", "F2": "1 Hg at 2.23 Å and 5 Fr (1 at 3.05 and 4 at 3.31 Å)"}, "shortest_distances_of_other_pairs_Å": {"Fr–Hg": 3.94}, "lowest_mixture_of_other_formulas": [{"formula": "Fr3Hg2F7", "space_group": "I4/mmm", "share_of_atoms": 0.686, "formation_energy_eV_per_atom": -2.283, "structure_is_by_analogy": true}, {"formula": "Fr4HgF6", "space_group": "R-3c", "share_of_atoms": 0.314, "formation_energy_eV_per_atom": -2.502, "structure_is_by_analogy": true}], "energy_above_that_mixture_meV_per_atom": -12}, "notes_on_the_results": {"notes": ["Through its 6 F, Hg shares corners with 4 Hg (Hg–F–Hg 180°). That count leaves out Fr.", "The relaxed crystal is itself among the listed phases, one built by analogy with a form of Cs₂HgF₄.", "No moments survive from a start with parallel spins.", "The band gap is indirect, from the zone-boundary point k = (0.5, 0.5, 0) to Γ. The least direct gap lies at a point near k = (0.2, 0, 0). Here k is in the reciprocal axes of the conventional cell."]}, "run_times": {"relaxation_and_ground_state": ["The learned potential PET-MAD, first guess at the structure, which DFT may not use (7 atoms): 15 s on 4 vCPUs (AMD EPYC).", "r²SCAN single point, 3 runs (7 atoms): from 7 s (36 k-points) to 30 s (75 k-points, spin-polarised) on 4 vCPUs (Intel Xeon), summing to 50 s.", "r²SCAN relaxation (7 atoms, 75 k-points, 6 steps): 14 s on 4 vCPUs (AMD EPYC).", "r²SCAN single point with band energies, 2 runs (7 atoms, 75 k-points): 5 s (bands at 14 k-points) and 8 s (bands at 55 k-points) on 4 vCPUs (AMD EPYC).", "r²SCAN+SOC single point with band energies (7 atoms, 36 k-points, bands at 9 k-points): 51 s on 4 vCPUs (Intel Xeon).", "r²SCAN+SOC single point with band energies (7 atoms, 36 k-points, with a search for the band edges over many further k-points): 27 s on 16 vCPUs (AMD EPYC).", "Together these used 17 vCPU-minutes."]}}